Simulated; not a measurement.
{"series": "Adsorption of CHx on amorphous Al₂O₃ with 7.2 OH per nm²", "what_changes": "the number of H", "about": "These values are gathered from the members' own records, and the series may have further members that aren't given here. A pair of members is compared in the methods that have both. The methods disagree on it if two put it in opposite orders, each by more than any stated margin, and it's otherwise too close to tell if one is within that margin. Signs are counted likewise. A percentage is null where the mean size is within the margin. Agreement between methods doesn't show that they're right.", "quantities": [{"quantity": "adsorption energy, in eV", "methods_and_checks": ["Plane-wave PAW DFT, with one adsorbate in a periodic slab's cell. A learned potential proposed the poses, r²SCAN+rVV10 relaxed the best, and the other functionals took its lowest structure, which they relaxed again on metals and left as it was elsewhere, so another form may be lower in them. Each value is for the lowest structure found in which the adsorbate stays whole, counted from the clean slab and the free adsorbate, and is negative for binding. A member that reacted in every start, or in effect in its lowest structure, is missing. Reactions weren't searched for and no barrier was calculated, so a member with no remark on a lower product may be only metastable too. Members can also differ in their cell, as each one's coverage shows, and unlike surfaces in their slab's thickness and in how fully they're ended."], "members": [{"member": "CH2", "note": "0.9 per nm²; C bonded to the surface's Al at 2.01 Å, with 1 Al–O bond of the slab opened; counted from a metastable form of the clean slab; the search also met a lower product of a reaction, at -3.85 eV in r²SCAN+rVV10; its class is unchecked against measurements", "r²SCAN+rVV10": -2.38, "rev-vdW-DF2": -2.64, "RPBE-D3": -2.48, "HSE06-D3": -2.54, "ωB97M-V": -2.71}, {"member": "CH3", "note": "0.9 per nm²; C partly bonded to the surface's Al at 2.62 Å; counted from a metastable form of the clean slab; its class is unchecked against measurements", "r²SCAN+rVV10": -0.35, "rev-vdW-DF2": -0.33, "RPBE-D3": -0.34, "HSE06-D3": -0.34, "ωB97M-V": -0.34}, {"member": "CH4", "note": "0.9 per nm²; no bond to the surface; counted from a metastable form of the clean slab; its class is unchecked against measurements", "r²SCAN+rVV10": -0.22, "rev-vdW-DF2": -0.19, "RPBE-D3": -0.25, "HSE06-D3": -0.24, "ωB97M-V": -0.23}], "agreement": {"margin": 0.05, "all methods": {"on_each_member's_sign": {"agree": 3, "disagree": 0}, "on_each_pair's_order": {"agree": 3, "disagree": 0}}, "rev-vdW-DF2 against r²SCAN+rVV10": {"on_each_member's_sign": {"agree": 3, "disagree": 0}, "on_each_pair's_order": {"agree": 3, "disagree": 0}, "mean_difference": -0.07, "mean_absolute_difference_as_percent_of_the_mean_size": 10.5, "mean_absolute_difference_in_changes_between_members_as_percent_of_their_mean_size": 13.4}, "RPBE-D3 against r²SCAN+rVV10": {"on_each_member's_sign": {"agree": 3, "disagree": 0}, "on_each_pair's_order": {"agree": 3, "disagree": 0}, "mean_difference": -0.04, "mean_absolute_difference_as_percent_of_the_mean_size": 4.7, "mean_absolute_difference_in_changes_between_members_as_percent_of_their_mean_size": 5.1}, "HSE06-D3 against r²SCAN+rVV10": {"on_each_member's_sign": {"agree": 3, "disagree": 0}, "on_each_pair's_order": {"agree": 3, "disagree": 0}, "mean_difference": -0.0567, "mean_absolute_difference_as_percent_of_the_mean_size": 6.4, "mean_absolute_difference_in_changes_between_members_as_percent_of_their_mean_size": 7.9}, "ωB97M-V against r²SCAN+rVV10": {"on_each_member's_sign": {"agree": 3, "disagree": 0}, "on_each_pair's_order": {"agree": 3, "disagree": 0}, "mean_difference": -0.11, "mean_absolute_difference_as_percent_of_the_mean_size": 11.9, "mean_absolute_difference_in_changes_between_members_as_percent_of_their_mean_size": 15.7}}}]}